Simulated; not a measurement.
{"series": "Pairs of S on a site of N with a defect on a site of N in zinc-blende BN, at the charge 0", "what_changes": "the partner", "about": "These values are gathered from the members' own records, and the series may have further members that aren't given here. A pair of members is compared in the methods that have both. The methods disagree on it if two put it in opposite orders, each by more than any stated margin, and it's otherwise too close to tell if one is within that margin. Signs are counted likewise. A percentage is null where the mean size is within the margin. Agreement between methods doesn't show that they're right.", "quantities": [{"quantity": "the relaxation volume, in Å³", "methods_and_checks": ["Plane-wave PAW DFT, from supercells' stresses, with each method on its own lattice. Against measurements, and as a share of their mean size, HSE06 missed the volumes of 12 dopants in Si, Ge, GaAs and diamond by 20% on average, the pressure shifts of 16 levels in Si, Ge, GaAs and InP by 19%, and the traceless dipoles of 6 defects in Si and diamond by 26%, with every clear sign right. Most of those levels' shifts are largely the band's own. No other host was checked, and so no oxide or nitride."], "members": [{"member": "C on a site of N", "HSE06": 10.8, "DD-r²SCAN": 10.9, "r²SCAN": 11.1}, {"member": "O on a site of N", "HSE06": 12.9, "DD-r²SCAN": 13.0, "r²SCAN": 13.2}, {"member": "S on a site of N", "HSE06": 21.3, "DD-r²SCAN": 21.6, "r²SCAN": 21.8}], "agreement": {"margin": 0.7, "all methods": {"on_each_member's_sign": {"agree": 3, "disagree": 0}, "on_each_pair's_order": {"agree": 3, "disagree": 0}}, "DD-r²SCAN against HSE06": {"on_each_member's_sign": {"agree": 3, "disagree": 0}, "on_each_pair's_order": {"agree": 3, "disagree": 0}, "mean_difference": 0.167, "mean_absolute_difference_as_percent_of_the_mean_size": 1.1, "mean_absolute_difference_in_changes_between_members_as_percent_of_their_mean_size": 1.9}, "r²SCAN against HSE06": {"on_each_member's_sign": {"agree": 3, "disagree": 0}, "on_each_pair's_order": {"agree": 3, "disagree": 0}, "mean_difference": 0.367, "mean_absolute_difference_as_percent_of_the_mean_size": 2.4, "mean_absolute_difference_in_changes_between_members_as_percent_of_their_mean_size": 1.9}}}]}